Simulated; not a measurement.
{"reaction": "CH3C(O)OH + cyclo[OSiH2OSiH2] → CH3C(O)OSiH2OSiH2OH", "site": "cyclo[OSiH2OSiH2] stands for a siloxane ring of two Si. The surface is silica.", "what": "Exchange, which opens the ring. It breaks H–O and Si–O, and makes H–O and Si–O.", "about": "In area-selective deposition, unwanted growth often starts at a few sites or flaws of the surface that should stay bare. This is one first reaction at such a site, of a precursor, a fragment of one, an inhibitor, a co-reactant or a by-product. The second reactant is a small molecule that stands for one site of a surface, and its other groups only cap the bonds that would go on into the solid. It's free in the gas, so it lacks the solid's stiffness, crowding and neighbouring sites, and a cap that bends round and binds can set a value or a trend. Each molecule is taken as a monomer, though some dimerise, as many of Al's do. The entropies and rates are those of two free molecules, so they don't give a chance of sticking to a surface. The reaction was listed by rule, so the same pair may react faster in another way, and its molecules may never have been made. A complex may be held by a cap, and needn't be the lowest. Formulas show which atoms were joined at the start, and no multiple bonds.", "method": {"program": "PySCF 2.15.1, in Gaussian basis sets with density fitting. Elements beyond Kr have scalar-relativistic core potentials, and lighter ones no relativity.", "search": "The learned potential OrbMol-v2 searched each molecule's shapes, conformers and spins. It sought the path from random guesses with the bonds half made, and by drawing the free molecules together, and followed each saddle down on both sides. Isomers of one complex are taken to interconvert freely.", "structures": "The lowest few forms of each molecule and the lowest path's saddles were relaxed in ωB97X-D3(BJ), in def2-TZVP with def2-SVP on C and H. So were that path's intermediates, and the reactants' complex and the deepest one where the potential binds them by over 34 kJ/mol, in one whole spin. That functional also gave the harmonic vibrations (by finite differences), the dipoles, the Mayer bond orders and the Hirshfeld charges, whose free atoms are spherical, spin-restricted Hartree–Fock ones.", "energies": "Single points on those structures in def2-TZVPD, with no counterpoise correction. ωB97M-V is the main method, and each molecule has the spin that is lowest in it. Open shells are unrestricted, and so is a singlet saddle, pair's complex or molecule with a partly filled d shell, where ωB97X-D3(BJ) finds that lower. Those states were tested for stability only in that functional, from which the others start. The d⁰ molecules of Cr, Ru and Os were tested too, unless a doubt says otherwise, but are taken as open shells only where all four functionals prefer that by 8 kJ/mol or more, since exact exchange favours it. Other singlet molecules are restricted and untested. r²SCAN has no exact exchange, and usually puts barriers too low. Spin–orbit coupling is left out, but for the levels of free O, OH and halogen atoms, which are from separate first-order PBE0 runs in our DFT code.", "CCSD(T)": "On restricted Hartree–Fock orbitals with a frozen core, in def2-TZVPP, plus MP2's change on going to def2-QZVPP. It isn't extrapolated to a complete basis. Transition metals' outer s and p shells, and the d shells of Ga to Br and In to I, are correlated in these valence bases with no counterpoise correction, which overbinds their saddles and complexes (by up to 26 kJ/mol, or 39%, in a few tests in MP2).", "thermal_terms": "Ideal gases at 1 bar, of rigid rotors with unscaled harmonic vibrations, each in one conformer. The entropy of modes under about 100 cm⁻¹ is damped by Grimme's formula. All the methods share these terms.", "rates": "Transition-state theory from the free reactants over each saddle, with Eckart's tunnelling. That is in series with their meeting, as hard spheres 5 Å across, and with the products' parting, by detailed balance with such a meeting (or for a single product, with its falling apart at kT/h). They're forward rates, in the limit of high pressure, with any complex in a steady state. An error of 10 kJ/mol changes one eightfold at 300 °C. The shared entropies' error can be tenfold too, and isn't in the spread."}, "known_errors": ["Against measurements on small molecules, ωB97M-V missed three of our five marks. Its reaction enthalpies are off by 7 kJ/mol on average (8%) in 27 cases with no transition metal, which passed, and by 20 (24%) in 14 with one, which missed. Its 16 rates of abstraction are off threefold on average, which passed. Its 12 other rates are off twentyfold, and their changes between like cases by 106%, which missed. The worst are its only two of transition metals: Ti(NMe2)4 with NH3 is ten million times too slow, for no known reason, and Fe(CO)4 with H2, which changes spin, 20,000 times too fast. Its 20 activation energies are off by 7 kJ/mol (42%), which missed. In that order CCSD(T), which lacks that Ti case, is off by 6%, 16%, elevenfold, eightfold and 21%. Four more cases have no calculated rate. Nearly all the rates are of silanes and germanes, and none is of Mo, W, Ru, Rh or Ir, nor of an exchange between centres, a silylation, an addition to an oxo or a transfer of O.", "In 47 random cases with a rate, most of them small, a separate search from other random starts gave one over ten times higher in 1 (2%), by 300,000 times, and over ten times lower in 2.", "DFT refines only the potential's lowest saddle for a stage, unless that fails. ", "No site's model was checked against a measurement on a surface. So a small difference between two sites may be chance."], "molecules": {"CH3C(O)OH": {"spin": "singlet", "reacting_bonds": ["H–O 0.97 Å, order 0.95"], "dipole_D": 1.77, "symmetry_number": 1}, "cyclo[OSiH2OSiH2]": {"spin": "singlet", "reacting_bonds": ["Si–O 1.68 Å, order 1.06"], "charges_e": ["Si +0.50"], "dipole_D": 0.0, "symmetry_number": 4}, "CH3C(O)OSiH2OSiH2OH": {"spin": "singlet", "reacting_bonds": ["H–O 0.97 Å, order 0.93", "Si–O 1.69 Å, order 0.96; summed over that group's 2 donor atoms, 1.02"], "charges_e": ["Si +0.49"], "dipole_D": 3.41, "symmetry_number": 1}}, "the_parted_bond_in_the_product": "H–O 2.12 Å, order 0.00", "reaction_enthalpy_at_298_K_kJ_mol": {"ωB97M-V": -134.3, "PW6B95-D3(BJ)": -127.7, "PBE0-D3(BJ)": -131.3, "r²SCAN-D4": -135.3, "CCSD(T)": -136.2, "range": "8.5 kJ/mol, 6% of their mean size", "signs": "agree"}, "of_which_zero_point_kJ_mol": 3.6, "reaction_entropy_at_298_K_J_mol_K": -139.0, "ωB97M-V_reaction_free_energy_at_1_bar_kJ_mol": {"100 °C": -81.6, "200 °C": -66.7, "300 °C": -51.9, "400 °C": -37.1}, "paths": [{"whole_spin": "singlet", "tries": 128, "path": "The lowest found. A lower one may exist.", "stages": [{"saddle_between": "the reactants' complex and the product, by descents on the potential, whose saddle is like this one", "imaginary_mode_cm-1": "187i", "enthalpy_over_the_free_reactants_at_298_K_kJ_mol": {"ωB97M-V": -30.6, "PW6B95-D3(BJ)": -30.1, "PBE0-D3(BJ)": -37.8, "r²SCAN-D4": -40.8, "CCSD(T)": -26.7, "range": "14.1 kJ/mol, 42% of their mean size", "signs": "agree"}, "of_which_zero_point_kJ_mol": 0.1, "entropy_at_298_K_J_mol_K": -168.5, "parting": ["H–O 1.36 Å, order 0.36", "Si–O 1.91 Å, order 0.61"], "forming": ["H–O 1.07 Å, order 0.68", "Si–O 1.82 Å, order 0.72"], "charge_on_the_first_reactants_atoms_e": 0.04, "structure_Å": "C 0.00 0.00 0.00; H 0.55 0.07 0.95; H -0.78 -0.76 0.13; H 0.67 -0.28 -0.82; C -0.65 1.32 -0.29; O -1.43 1.77 0.65; O -0.43 1.92 -1.36; H -1.25 3.01 -1.30; O -2.01 3.66 -0.90; Si -2.58 3.17 0.86; H -2.25 3.11 2.30; H -3.84 2.49 0.53; O -2.88 4.88 0.86; Si -2.39 5.27 -0.63; H -1.20 6.14 -0.72; H -3.44 5.74 -1.56"}], "lowest_complexes_found": [{"what": "the reactants' complex", "enthalpy_over_the_free_reactants_at_298_K_kJ_mol": {"ωB97M-V": -57.1, "PW6B95-D3(BJ)": -54.8, "PBE0-D3(BJ)": -59.3, "r²SCAN-D4": -60.1, "range": "5.3 kJ/mol, 9% of their mean size", "signs": "agree"}, "entropy_at_298_K_J_mol_K": -153.8, "parting": ["H–O 1.01 Å, order 0.90", "Si–O 1.72 Å, order 0.89"], "forming": ["H–O 1.59 Å, order 0.14", "Si–O 2.21 Å, order 0.32"], "charge_on_the_first_reactants_atoms_e": 0.11}]}], "rates": {"°C": [100, 200, 300, 400], "log10_rate_constant_cm3_per_molecule_and_s": {"ωB97M-V": [-11.0, -11.8, -12.3, -12.6], "PW6B95-D3(BJ)": [-11.1, -11.8, -12.3, -12.6], "PBE0-D3(BJ)": [-10.1, -11.0, -11.6, -12.0], "r²SCAN-D4": [-9.8, -10.7, -11.3, -11.8], "CCSD(T)": [-11.6, -12.2, -12.6, -12.9], "range": [1.8, 1.5, 1.3, 1.1]}, "ωB97M-V_log10_chance_per_collision": [-1.6, -2.4, -2.9, -3.3], "ωB97M-V_limited_at_300_°C_by": "a saddle", "ωB97M-V_tunnelling_factor_at_the_highest_saddle": [1.0, 1.0, 1.0, 1.0]}, "doubts": ["Some of these results are doubtful; see the notes after them."], "notes_on_the_results": {"doubts": ["Its highest saddle lies below the free reactants in electronic energy, where transition-state theory overstates the rate. No barrier was sought on the way into the complex before it."]}, "run_times": ["search over shapes, conformers and spins, with the learned potential OrbMol-v2, 3 runs (8 to 16 atoms): 16 to 112 s each on 4 vCPUs (AMD EPYC).", "ωB97X-D3(BJ) relaxations and vibrations, and single points in four functionals, in PySCF (8 atoms): 142 s on 4 vCPUs (AMD EPYC).", "ωB97X-D3(BJ) relaxations and vibrations, and single points in four functionals, in PySCF, 2 runs (8 to 16 atoms): 87 to 1,358 s each on 8 vCPUs (AMD EPYC, Intel Xeon).", "search for a reaction's path, with the learned potential OrbMol-v2, 2 runs (16 atoms): 221 to 251 s each on 16 vCPUs (Intel Xeon).", "ωB97X-D3(BJ) saddle search and vibrations, and single points in four functionals, in PySCF (16 atoms): 1,516 s on 8 vCPUs (Intel Xeon).", "ωB97X-D3(BJ) relaxation of a complex, its vibrations, and single points in four functionals, in PySCF (16 atoms): 1,024 s on 8 vCPUs (AMD EPYC).", "CCSD(T) in a triple-zeta basis, and MP2 in that and a quadruple-zeta one, in PySCF, 2 runs (16 atoms): 1,780 to 3,405 s each on 16 vCPUs (AMD EPYC, Intel Xeon).", "CCSD(T) in a triple-zeta basis, and MP2 in that and a quadruple-zeta one, in PySCF, 2 runs (8 atoms): 94 to 163 s each on 8 vCPUs (AMD EPYC)."]}